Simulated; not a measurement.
{"formula": "Fr2KDyCl6", "space_group": "Fm-3m", "property": "effective masses", "method": {"name": "r²SCAN+rVV10 without spin–orbit coupling or phonons, as the bare bands' conductivity masses, averaged over each edge's carriers at 300 K", "program": "Our DFT code and BoltzTraP2 26.3.1"}, "notes": ["The distance to the next band is the least at one k-point, among the states within 0.1 eV of the edge.", "Spin–orbit coupling on its heavy atoms can change the masses markedly.", "Real 4f levels, which are left out, can lie within the gap, and then take the place of a band edge.", "Spin–orbit coupling splits a degenerate valence top, and in our tests on nine cubic crystals made the holes' density-of-states mass 1.8 times lighter.", "The remaining notes are on the crystal's structure and ground state.", "Nearly all the compounds of Fr from which the hull is built are copies of like elements' compounds, so a missing competing phase is likelier than usual.", "Dy is calculated as trivalent, with its 4f electrons held in the core, so their moment and levels are left out. Its PAW file is pslibrary's, regenerated with an added f projector that was set by agreement with VASP.", "The gap in r²SCAN+rVV10 is usually too narrow, but the 4f levels that are left out, above all Pr's and Tb's, can really lie inside a wide gap, and make the real one narrower still.", "The ground state's values with spin–orbit coupling are our DFT code's without it, plus the changes that VASP finds in r²SCAN, since our DFT code can't add it with our PAW files that hold 4f electrons in the core."], "caution": "Some of these results are doubtful; see the notes after them.", "structure": {"cell": {"a": 11.101}, "sites": [["Fr", "8c", 0.25, 0.25, 0.25], ["K", "4a", 0, 0, 0], ["Dy", "4b", 0.5, 0.5, 0.5], ["Cl", "24e", 0.2646, 0, 0]], "relaxed_in": "r²SCAN+rVV10", "starting_structure": "a guess, made by putting other elements into another crystal's structure, with its cell estimated from like compounds, by learned potentials and a fit to DFT's volumes"}, "values": {"electron_mass_mₑ": 0.41, "electron_density_of_states_mass_mₑ": 0.4, "effective_density_of_conduction_states_at_300_K_per_cm3": 6.3e+18, "conduction_bottom_at": "Γ", "distance_to_the_next_conduction_band_eV": 0.08, "hole_mass_mₑ": 3.2, "hole_density_of_states_mass_mₑ": 11, "effective_density_of_valence_states_at_300_K_per_cm3": 9.4e+20, "valence_top_at": "Γ", "distance_to_the_next_valence_band_eV": 0.0}, "ground_state": {"method": "r²SCAN+rVV10", "program": "our DFT code", "energy_above_hull_meV_per_atom": 0, "magnetic_order_without_4f_moments": "none"}, "notes_on_the_results": {"notes": ["Three bands meet at the valence top, to within 5 meV."], "on_the_method": {"known_error": "We have no test on bands as narrow as its holes', whose masses depend strongly on the functional, and whose real carriers often hop as small polarons."}}, "run_times": {"this_property": ["Our DFT code, r²SCAN+rVV10 single point with band energies, 2 runs (10 atoms, 3×3×3 k-mesh): 26 s (bands at 16 k-points) and 28 s (bands at 5 k-points) on 4 vCPUs (Intel Xeon).", "Our DFT code, r²SCAN+rVV10 single point with band energies, 4 runs (10 atoms, 3×3×3 k-mesh): from 6 s (bands at 76 k-points) to 41 s (bands at 320 k-points) on 16 vCPUs, summing to 99 s.", "BoltzTraP2, band interpolation and Boltzmann transport (10 atoms, 11 bands, 153 irreducible k-points): 10 s on 4 vCPUs (AMD EPYC).", "Together these used 31 vCPU-minutes."]}}